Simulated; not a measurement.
{"property": "energy of slip along a plane", "host": "Si", "host_structure": "diamond-cubic", "slip": "slip by 1/6[1 1 -2] on (1 1 1), in the glide set, beside an intrinsic fault, as in twinning", "series": ["The slip by 1/6[1 1 -2] on (1 1 1), in the glide set, beside an intrinsic fault, as in twinning in diamond-cubic crystals", "Slip in diamond-cubic Si"], "definition": "It's the generalised stacking-fault energy: the excess over the perfect crystal, for each unit of area, as the crystal above a plane slips on that below. Its highest value is the unstable fault energy, and isn't a dislocation's Peierls barrier. On the straight path the atoms and the cell relax only along the normal. No atom relaxes along the vector, and the plane keeps its smallest cell, so a lower route may exist.", "method": "r²SCAN, with plane waves and PAW, in a leaning periodic cell of 14 atoms with no vacuum, and one slip plane in its 22 Å. The learned potential PET-MAD mapped 99 shifts, up to 0.8 Å to either side of the straight path. It found no route over 4% lower, and r²SCAN's top fell by under 2% when it was shaken and freed sideways. The plane waves faded out smoothly about a cutoff of 300 eV, with Gaussian smearing of 0.05 eV, and energies are taken to zero width. It was relaxed on 7×7×1 k-points, and its energy is on 12×12×1. The DFT code's search for lower electronic states ran on each final structure, and included magnetic ones. HSE06, PBEsol and LDA repeated the highest points and the end as single points on r²SCAN's structures, at 300, 300 and 300 eV. The structures were scaled by 0.998 for PBEsol and 0.992 for LDA, which brings the pure host to that functional's own volume. HSE06 took the coarser mesh, and its energies add r²SCAN's change from that to the finer one. There is no spin–orbit coupling, and no vibration or temperature. Neighbours are listed out to 2.88 Å, or to 1.22 times the nearest one's distance if that is more.", "known_errors": "The energy of slip hasn't been checked against measurements. Cells half as long again moved six curves' tops by 0.3% on average. A search on a wider grid, with about four times the points, found no lower unbroken path for any of 20 curves drawn at random.", "geometry_r2SCAN": {"vector_in_the_printed_cells_ang": [1.925, 1.111, 0.0], "its_length_ang": 2.223, "gap_between_the_atomic_planes_ang": 0.786}, "straight_path": {"highest_energy_mJ_per_m2": {"r2SCAN": 1939, "HSE06": 2020, "PBEsol": 1768, "LDA": 1794}, "agreement": "The methods agree on the sign. They span 252, or 13% of their mean size.", "its_share_of_the_vector": 0.5, "steepest_slope_r2SCAN_GPa": 28.32, "curve_r2SCAN": {"share_of_the_vector": [0.0, 0.1, 0.2, 0.3, 0.4, 0.5, 0.6, 0.7, 0.8, 0.9, 1.0], "energy_mJ_per_m2": [54.6, 365, 974, 1500, 1829, 1939, 1824, 1496, 966, 354, 42.2], "restoring_stress_GPa": [-0.01, 24.67, 26.66, 19.68, 9.7, -0.09, -9.89, -19.76, -27.04, -24.75, 0.0], "expansion_along_the_normal_ang": [0.05, 0.08, 0.14, 0.2, 0.25, 0.27, 0.26, 0.21, 0.14, 0.08, 0.05], "gap_on_the_mesh_eV": [0.82, 0.25, 0.0, 0.0, 0.0, 0.0, 0.0, 0.0, 0.0, 0.26, 0.9], "shortest_distance_across_the_plane_ang": ["Si–Si 2.36", "Si–Si 2.28", "Si–Si 2.24", "Si–Si 2.24", "Si–Si 2.23", "Si–Si 2.23", "Si–Si 2.23", "Si–Si 2.24", "Si–Si 2.24", "Si–Si 2.28", "Si–Si 2.36"]}, "at_the_highest_point_r2SCAN": {"on_the_coarser_mesh_mJ_per_m2": 1980, "nearest_inequivalent_atoms": [{"element": "Si", "height_ang": -3.67, "neighbours_ang": "3 Si at 2.355, 1 Si at 2.377"}, {"element": "Si", "height_ang": -2.89, "neighbours_ang": "1 Si at 2.326, 3 Si at 2.355"}, {"element": "Si", "height_ang": -0.56, "neighbours_ang": "2 Si at 2.230, 1 Si at 2.326"}, {"element": "Si", "height_ang": 3.66, "neighbours_ang": "3 Si at 2.353, 1 Si at 2.360"}], "cell_ang": [[3.85, 0.0, 0.0], [1.925, 3.334, 0.0], [-0.962, -0.556, 22.275]], "atoms_ang": ["Si 1.925 1.111 0.230", "Si 1.925 1.111 2.588", "Si 3.850 2.223 3.374", "Si 3.850 2.223 5.751", "Si 1.925 1.111 6.529", "Si 1.925 1.111 8.855", "Si 4.812 2.778 9.981", "Si 4.812 2.778 12.308", "Si 0.962 0.556 13.081", "Si 0.962 0.556 15.441", "Si 2.887 1.667 16.222", "Si 2.887 1.667 18.580", "Si 4.812 2.778 19.364", "Si 4.812 2.778 21.722"]}}, "energy_at_the_straight_path's_end_mJ_per_m2": {"r2SCAN": 42.2, "HSE06": 38.0, "PBEsol": 19.7, "LDA": 20.6}, "perfect_crystal_r2SCAN": {"space_group": "Fd-3m (227)", "unstrained_cell_to_which_the_indices_refer": {"a_ang": 5.444, "b_ang": 5.444, "c_ang": 5.444, "alpha": 90.0, "beta": 90.0, "gamma": 90.0}, "bulk_modulus_at_fixed_shape_and_sites_GPa": 97, "unstrained_gap_eV": 0.77, "atoms": [{"element": "Si", "neighbours_ang": "4 Si at 2.358", "bader_charge_e": 0.0}]}, "run_times": ["r²SCAN relaxation of the perfect crystal, in the DFT code (2 atoms): 6 s on 8 vCPUs (AMD EPYC).", "a search of paths of slip on the learned potential PET-MAD (8 atoms): 19 s on 16 vCPUs (AMD EPYC).", "r²SCAN single points of the perfect crystal, in the DFT code (14 atoms): 24 s on 8 vCPUs (AMD EPYC).", "r²SCAN relaxations and single points along a slip, in the DFT code, 2 runs (14 atoms): 19 to 114 s each on 16 vCPUs (AMD EPYC).", "HSE06 single points on r²SCAN's structures, in the DFT code (14 atoms): 15 s on one H200.", "PBEsol search for the perfect crystal's volume, in the DFT code (2 atoms): 4 s on 8 vCPUs (AMD EPYC).", "PBEsol single points on r²SCAN's structures, in the DFT code (14 atoms): 14 s on 16 vCPUs (AMD EPYC).", "LDA search for the perfect crystal's volume, in the DFT code (2 atoms): 4 s on 8 vCPUs (AMD EPYC).", "LDA single points on r²SCAN's structures, in the DFT code (14 atoms): 13 s on 16 vCPUs (AMD EPYC)."]}